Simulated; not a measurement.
{"formula": "Y9Mg5Rh4", "space_group": "P4/mmm", "property": "orbital make-up of the electronic states", "method": {"name": "r²SCAN, with Löwdin's projections of the states", "program": "our DFT code", "known_error": "In our tests on 61 crystals, our DFT code and VASP agreed within 0.05 eV on a centre and 1 point on a share nine times in ten, but another choice of orbitals often changes a share by 10 to 60% of itself, and typically moves a centre by 0.1 eV, or by 0.3 for an early metal's d and 0.7 for a metal's p."}, "notes": ["Our DFT code projects the states on free atoms' orbitals, made orthogonal by Löwdin's method, and our own script averages over energy, so counts and shares are approximate.", "A shell's centre is the mean energy of the middle 80% of its filled states, over all its element's atoms, and its marks are the means around their 10% and 90% points. Its count includes its share of the bonds, so a formally empty shell has one too.", "Energies are from the Fermi level, and states are counted down to −12 eV, or −17 for Y 4d. A shell may have gaps between its marks, so its centre is a mean and needn't be a level. Weight in a distant band can pull a mark far out, and the centre too.", "Densities of states are of both spins, and are converged to about 5%, except beside narrow peaks and in dips. Those at the Fermi level are averaged over about 0.1 eV, so beside a steep edge they take in its tail.", "The rest of the states lies in shells that aren't named, such as most elements' outer s, or in no orbital, as between the atoms. Most metals' empty p shells aren't projected on, so their neighbours' counts and shares take in part of that weight.", "The d shell of Y is wide enough to take in part of the neighbours' states, so its weight in the filled states and at the Fermi level can be too high."], "values": {"filled_shells": {"Y 4d": {"electrons_per_atom": 2.2, "centre_eV": -1.75, "lower_mark_eV": -3.3, "upper_mark_eV": -0.3}, "Rh 4d": {"electrons_per_atom": 8.5, "centre_eV": -2.49, "lower_mark_eV": -3.2, "upper_mark_eV": -1.5}}, "states_at_the_fermi_level_per_eV_per_atom": 0.62, "mean_states_per_eV_per_atom_in_ranges_from_the_fermi_level": {"−1.5 to 0 eV": 0.64, "−0.3 to 0 eV": 0.66, "0 to 0.3 eV": 0.71, "0 to 1.5 eV": 0.74}, "shares_at_the_fermi_level_percent": {"Y 4d": 62, "Rh 4d": 10, "the rest": 28}, "states_at_the_fermi_level_per_eV_per_atom_of_its_element": {"Y 4d": 0.77, "Rh 4d": 0.28}}, "structure": {"cell": {"a": 10.86, "c": 3.766}, "sites": [["Y", "1a", 0, 0, 0], ["Y", "4k", 0.3249, 0.3249, 0.5], ["Y", "4m", 0.2793, 0, 0.5], ["Mg", "1c", 0.5, 0.5, 0], ["Mg", "4n", 0.1451, 0.5, 0], ["Rh", "4j", 0.1888, 0.1888, 0]], "relaxed_in": "r²SCAN", "starting_structure": "a guess, made by putting other elements into another crystal's structure, and relaxing or resizing it with learned potentials"}, "ground_state": {"method": "r²SCAN", "program": "our DFT code", "energy_above_hull_meV_per_atom": 0, "magnetic_order": "none"}, "notes_on_the_results": {"notes": ["Within 1.5 eV of the Fermi level the density of states, per eV and atom and averaged over about 0.1 eV, is highest (0.97) at +0.80 eV. Within 1.5 eV of the Fermi level it is lowest (0.51) at −1.25 eV."]}, "run_times": {"this_property": ["Our DFT code, r²SCAN single point with density of states (18 atoms, 160 k-points, 612-point k-mesh for the density of states): 41 s on 16 vCPUs (AMD EPYC)."]}}